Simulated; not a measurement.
{"formula": "LaGaPoO6", "space_group": "P-31c", "property": "band gap", "method": {"name": "HSE06, without phonons or spin–orbit coupling, but for the values that name the coupling", "program": "dft", "known_error": "In our tests on 31 oxides and halides of Zn, Cd, Ga, In, Ge, Sn or Sb, HSE06's gap was nearly always narrower than the measured one, by 0.55 eV on average."}, "notes": ["HSE06's band edges were sought on its k-mesh, at points where the ground state's bands lie at or near their edges, and where its own levels pointed to a narrower gap. So a place that symmetry doesn't fix is usually taken from those bands, and is only rough.", "The change that spin–orbit coupling makes to the gap is from HSE06 made self-consistent with it.", "Coordinates of k are in the reciprocal axes of the conventional cell.", "The remaining notes are on the crystal's structure and ground state.", "Nearly all the compounds of Po from which the hull is built are copies of like elements' compounds, so a missing competing phase is likelier than usual."], "structure": {"cell": {"a": 5.277, "c": 10.53}, "sites": [["La", "2b", 0, 0, 0], ["Ga", "2c", "1/3", "2/3", 0.25], ["Po", "2d", "2/3", "1/3", 0.25], ["O", "12i", 0.0072, 0.3729, 0.1429]], "relaxed_in": "r²SCAN", "starting_structure": "a guess, made by putting other elements into another crystal's structure, with its cell estimated from like compounds, by learned potentials and a fit to DFT's volumes"}, "values": {"band_gap_eV": 3.43, "gap_type": "indirect", "valence_top_at": "near k = (0.25, 0, 0)", "conduction_bottom_at": "Γ", "least_direct_gap_eV": 3.57, "least_direct_gap_at": "Γ", "band_gap_with_spin_orbit_eV": 3.47, "least_direct_gap_with_spin_orbit_eV": 3.58}, "ground_state": {"method": "r²SCAN", "program": "dft", "energy_above_hull_meV_per_atom": 32, "band_gap_eV": 2.39, "band_gap_with_spin_orbit_eV": 2.42, "magnetic_order": "none"}, "run_times": {"this_property": ["HSE06 single point with band energies, 2 runs (18 atoms): 34 s (32 k-points, bands at 1 k-point) and 77 s (48 k-points, bands at 4 k-points) on 16 vCPUs (Intel Xeon).", "HSE06+SOC single point with band energies (18 atoms, 32 k-points, bands at 1 k-point): 4.2 min on 32 vCPUs (Intel Xeon).", "Together these used 2.8 vCPU-hours."]}}